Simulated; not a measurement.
{"formula": "Y3GeO2", "space_group": "Immm", "property": "Bader charges", "method": {"name": "r²SCAN, with Bader's analysis of the density", "program": "our DFT code", "known_error": "In our tests on over 100 crystals, our DFT code's and VASP's mean charges of an element differed by 0.01 e in the median, and by about 0.3 e at most, in perchlorates, where our DFT code's match a calculation with all the electrons."}, "notes": ["Sites are numbered by element in the order of the structure's list, and are given only where an element's atoms differ by 0.05 e or more.", "A Bader charge is not an oxidation state: in a salt it's usually smaller, and in an alloy it also counts how the atoms share the space.", "Our own script averages the atoms' charges, and gives any maximum of the density on a bond between two like atoms of a non-metal or metalloid to those atoms.", "Electrons between the atoms, as in an electride, count as an atom's unless the density has a maximum there."], "values": {"mean_charges_e": {"Y": 1.75, "Ge": -2.14, "O": -1.55}, "charges_of_unlike_sites_e": {"Y1": 1.8, "Y2": 1.72}, "mean_basin_volumes_Å3": {"Y": 15.1, "Ge": 30.4, "O": 15.2}}, "structure": {"cell": {"a": 3.572, "b": 5.431, "c": 10.937}, "sites": [["Y", "2a", 0, 0, 0], ["Y", "4i", 0, 0, 0.3085], ["Ge", "2d", 0.5, 0, 0.5], ["O", "4j", 0.5, 0, 0.1633]], "relaxed_in": "r²SCAN", "starting_structure": "a guess, made by putting other elements into a structure that a learned potential had relaxed, and scaling its cell"}, "ground_state": {"method": "r²SCAN", "program": "our DFT code", "energy_above_hull_meV_per_atom": 353, "magnetic_order": "none"}, "run_times": {"this_property": ["Our DFT code, r²SCAN single point with Bader charges (6 atoms, 960 k-points): 19 s on 4 vCPUs (Intel Xeon)."]}}